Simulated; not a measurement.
{"material": "P6₃/mmc WSe₂(0001) on R-3m CuInO₂(11-20)", "family": "junctions of semiconductors and insulators", "design": {"substrate": "CuInO2", "film": "WSe2", "fit": 1}, "method": "One abrupt interface between two stoichiometric slabs in vacuum, at 0 K, with the film strained to the substrate. Indices are on the axes of each space group's standard setting. Each crystal was relaxed beforehand in r²SCAN+rVV10 in VASP. The learned potential PET-MAD ranked its faces and endings, and with D3 chose the arrangement, and but for magnetic metals and some other magnets set the film's thinning and inner displacements and each slab's far face, which DFT holds as they are. r²SCAN+rVV10 in our DFT code (PAW, 480 eV, dipole correction) relaxed up to 6 Å on each side of the interface, and the same atoms of each slab alone, for up to three pairs of endings. The values are those of the pair with the highest work of separation less the cost of its two cuts, which is the potential's less what the bare slabs gain in DFT. Band edges are those of the unstrained bulk crystals in HSE06, plus any spin–orbit shift from r²SCAN in VASP, lined up by the atoms' potentials in each slab's middle, and followed to the interface along any field there.", "check_against_measurements": {"summary": "The valence offsets were compared with published measurements on 103 pairs, whatever face was measured, and the conduction offsets on 40, many of them derived from measured gaps. They were 0.91 and 0.93 eV off (root mean square). Half of the valence offsets were within 0.38 eV, but 19 missed by over 1 eV, and the worst by 3.9 eV. Sorted afterwards, those with a face that is said to be made neutral by a partly filled plane, or with a warning of a field, did no better than predicting no change, and those with a gap of over 6 eV were about 1.2 eV off. The work and the dipole are unchecked. About a fifth of the library was added after this comparison: most of its magnets, ordered alloys and semimetals, every crystal of over 24 atoms, and those with Pr, Nd or a noble gas.", "properties": {"valence offset": {"bar": "missed, with a mean error in a change of 0.92 eV, against a bar of 0.35 and 1.76 for predicting no change", "least_change_taken_as_resolved": "0.95 eV"}, "conduction offset": {"bar": "missed, with a mean error in a change of 0.70 eV, against a bar of 0.35 and 1.42 for predicting no change", "least_change_taken_as_resolved": "0.95 eV"}}}, "known_limit": "Our DFT code often warns that a k-mesh, which is shifted off Γ, lacks the crystal's symmetry. For 107 bulk crystals with that warning, the HSE06 gaps were within 0.1 eV of VASP's. Its effect on the slabs is untested.", "warnings": ["Nothing tests how far the two crystals would react in time, or whether this interface could be grown. Other faces, endings or oxygen contents can give very different values."], "substrate": {"formula": "CuInO2", "space_group": "R-3m", "lattice_lengths_A": [3.299, 3.299, 17.358], "face": "(11-20)", "cells_in_the_ending": 1, "outer_planes_before_relaxing": "CuInO₂, CuInO₂ at 1.6 Å", "on_the_relaxed_bare_face": "each element's outermost atom lies at a depth of 0.0 Å for O, 0.1 Å for In and 0.1 Å for Cu", "hse06_gap_eV": 1.69, "r2scan_rvv10_gap_without_spin_orbit_coupling_eV": 0.66, "spin_orbit_coupling_included": true, "bare_ionisation_energy_eV": 5.28, "bare_electron_affinity_eV": 3.59}, "film": {"formula": "WSe2", "space_group": "P6_3/mmc", "lattice_lengths_A": [3.299, 3.299, 13.083], "face": "(0001)", "cells_in_the_ending": 1, "outer_planes_before_relaxing": "Se, W at 1.7 Å", "on_the_relaxed_bare_face": "each element's outermost atom lies at a depth of 0.0 Å for Se and 1.7 Å for W", "note": "The lattice lengths are the unstrained crystal's, and the bare levels the strained film's.", "hse06_gap_eV": 1.42, "r2scan_rvv10_gap_without_spin_orbit_coupling_eV": 1.12, "spin_orbit_coupling_included": true, "bare_ionisation_energy_eV": 5.11, "bare_electron_affinity_eV": 3.69}, "fit": "7 cells of WSe₂(0001) on 2 of CuInO₂(11-20), with [1-100] along [1-100], in 66.1 Å² and 196 atoms; the film is strained by +4.3% and −3.9% in the plane and +0.4% along its normal", "values": {"valence_offset_eV": -0.04, "conduction_offset_eV": -0.31, "work_of_separation_J_per_m2": 0.53, "shortest_distance_across_A": 2.81, "interface_dipole_eV": -0.21, "alignment": "between types I and II, as the two valence edges are nearly level"}, "standard_errors": {}, "definitions": {"valence_offset_eV": "The film's valence edge less the substrate's.", "conduction_offset_eV": "The film's conduction edge less the substrate's.", "work_of_separation_J_per_m2": "The energy to part the interface into two relaxed slabs, with the film still strained.", "shortest_distance_across_A": "The shortest distance between an atom of the substrate and one of the film.", "interface_dipole_eV": "How far joining raises the film's levels against the substrate's, from where a common vacuum level puts them."}, "search": ["the learned potential PET-MAD, with D3's dispersion, relaxed 32 placings, and has a work of separation of 0.57 J/m² for this one", "CuInO₂ ends, before relaxing and in one cell of its face, in CuInO₂, CuInO₂ at 1.6 Å", "WSe₂ ends, before relaxing and in one cell of its face, in Se, W at 1.7 Å"], "other_endings": [], "bonding": "shortest distance across 2.81 Å (Se–Cu, the film's atom first); contacts within 1.17 times their covalent radii and 0.7 Å of both atoms' shortest: Se–Cu 1.5 per nm² at 2.81 Å, Se–In 1.5 per nm² at 3.04 Å", "structure": {"cell_A": [[5.715, 0.0, 0.0], [-1.905, 11.572, 0.0], [0.0, 0.0, 60.48]], "symbols": "Cu In O O Cu In O O Cu In O O Cu In O O Cu In O O Cu In O O Cu In O O Cu In O O Cu In O O Cu In O O Cu In O O Cu In O O Cu In O O Cu In O O Cu In O O Cu In O O Cu In O O Cu In O O Cu In O O Cu In O O Cu In O O Cu In O O Cu In O O Cu In O O Cu In O O Cu In O O Cu In O O Cu In O O Se W Se Se W Se Se W Se Se W Se Se W Se Se W Se Se W Se Se W Se Se W Se Se W Se Se W Se Se W Se Se W Se Se W Se Se W Se Se W Se Se W Se Se W Se Se W Se Se W Se Se W Se Se W Se Se W Se Se W Se Se W Se Se W Se Se W Se Se W Se", "substrate_atoms": 112, "positions_from_the_learned_potential_A": [[0.95, 11.56, 6.77], [0.95, 2.88, 6.73], [4.94, 3.95, 6.64], [2.68, 1.81, 6.65], [3.81, 11.57, 8.38], [3.81, 2.89, 8.17], [1.94, 3.97, 8.31], [-0.04, 1.8, 8.31], [0.96, 11.57, 9.88], [0.95, 2.89, 9.92], [4.76, 3.95, 9.89], [2.86, 1.83, 9.89], [5.71, 0.0, 11.53], [3.81, 2.89, 11.53], [1.9, 3.95, 11.53], [-0.0, 1.83, 11.53], [2.86, 0.0, 13.18], [0.95, 2.89, 13.18], [4.76, 3.95, 13.18], [2.86, 1.83, 13.18], [5.71, 0.0, 14.83], [3.81, 2.89, 14.83], [1.9, 3.95, 14.83], [-0.0, 1.83, 14.83], [2.86, 0.0, 16.48], [0.95, 2.89, 16.48], [4.76, 3.95, 16.48], [2.86, 1.83, 16.48], [5.71, 0.0, 18.13], [3.81, 2.89, 18.13], [1.9, 3.95, 18.13], [-0.0, 1.83, 18.13], [2.86, 0.0, 19.78], [0.95, 2.89, 19.78], [4.76, 3.95, 19.78], [2.86, 1.83, 19.78], [5.71, 0.0, 21.43], [3.81, 2.89, 21.43], [1.9, 3.95, 21.43], [-0.0, 1.83, 21.43], [2.86, 0.0, 23.08], [0.95, 2.89, 23.08], [4.76, 3.95, 23.08], [2.86, 1.83, 23.08], [3.81, 11.57, 24.73], [3.81, 2.89, 24.71], [1.91, 3.96, 24.71], [0.01, 1.83, 24.71], [0.96, 11.57, 26.27], [0.97, 2.88, 26.42], [4.8, 3.98, 26.31], [2.86, 1.8, 26.33], [3.8, 11.56, 27.8], [3.83, 2.91, 27.93], [2.08, 3.97, 27.88], [-0.15, 1.81, 27.9], [4.76, 5.77, 6.77], [2.86, 8.67, 6.73], [1.13, 9.74, 6.64], [-1.13, 7.6, 6.65], [1.9, 5.78, 8.38], [0.0, 8.67, 8.17], [3.85, 9.76, 8.31], [1.87, 7.59, 8.31], [-0.95, 5.78, 9.88], [2.86, 8.68, 9.92], [0.95, 9.74, 9.89], [-0.95, 7.61, 9.89], [1.9, 5.79, 11.53], [-0.0, 8.68, 11.53], [3.81, 9.74, 11.53], [1.9, 7.62, 11.53], [4.76, 5.79, 13.18], [2.86, 8.68, 13.18], [0.95, 9.74, 13.18], [-0.95, 7.62, 13.18], [1.9, 5.79, 14.83], [-0.0, 8.68, 14.83], [3.81, 9.74, 14.83], [1.9, 7.62, 14.83], [4.76, 5.79, 16.48], [2.86, 8.68, 16.48], [0.95, 9.74, 16.48], [-0.95, 7.62, 16.48], [1.9, 5.79, 18.13], [-0.0, 8.68, 18.13], [3.81, 9.74, 18.13], [1.9, 7.62, 18.13], [4.76, 5.79, 19.78], [2.86, 8.68, 19.78], [0.95, 9.74, 19.78], [-0.95, 7.62, 19.78], [1.9, 5.79, 21.43], [-0.0, 8.68, 21.43], [3.81, 9.74, 21.43], [1.9, 7.62, 21.43], [4.76, 5.79, 23.08], [2.86, 8.68, 23.08], [0.95, 9.74, 23.08], [-0.95, 7.62, 23.08], [1.91, 5.79, 24.75], [-0.01, 8.68, 24.72], [3.8, 9.74, 24.71], [1.9, 7.62, 24.7], [4.76, 5.78, 26.25], [2.83, 8.68, 26.42], [0.95, 9.76, 26.34], [-1.0, 7.59, 26.31], [1.9, 5.77, 27.74], [-0.03, 8.65, 27.94], [3.94, 9.75, 27.9], [1.72, 7.58, 27.86], [3.89, 5.8, 53.84], [4.71, 4.12, 52.18], [3.89, 5.81, 50.52], [4.66, 4.09, 47.18], [3.84, 5.77, 45.51], [4.66, 4.09, 43.85], [3.85, 5.78, 40.61], [4.66, 4.1, 38.95], [3.85, 5.78, 37.28], [4.61, 4.07, 33.92], [3.79, 5.74, 32.25], [4.61, 4.04, 30.62], [4.16, 9.11, 53.84], [-0.74, 7.43, 52.18], [4.16, 9.11, 50.52], [-0.79, 7.4, 47.18], [4.11, 9.08, 45.51], [-0.79, 7.4, 43.85], [4.12, 9.08, 40.61], [-0.78, 7.4, 38.95], [4.12, 9.08, 37.28], [-0.84, 7.36, 33.92], [4.07, 9.06, 32.28], [-0.83, 7.39, 30.61], [1.17, 7.46, 53.84], [1.98, 5.78, 52.18], [1.17, 7.46, 50.52], [1.93, 5.75, 47.18], [1.12, 7.43, 45.51], [1.93, 5.75, 43.85], [1.13, 7.43, 40.61], [1.94, 5.75, 38.95], [1.13, 7.43, 37.28], [1.89, 5.71, 33.92], [1.08, 7.4, 32.27], [1.88, 5.72, 30.61], [0.63, 0.84, 53.84], [-0.46, 10.74, 52.18], [0.63, 0.85, 50.52], [-0.51, 10.7, 47.18], [0.57, 0.82, 45.51], [-0.52, 10.7, 43.85], [0.58, 0.82, 40.61], [-0.51, 10.71, 38.95], [0.58, 0.82, 37.28], [-0.56, 10.67, 33.96], [0.54, 0.79, 32.3], [-0.54, 10.69, 30.65], [1.44, 10.76, 53.84], [2.26, 9.08, 52.18], [1.44, 10.76, 50.52], [2.21, 9.05, 47.18], [1.39, 10.73, 45.51], [2.21, 9.05, 43.85], [1.4, 10.74, 40.61], [2.21, 9.06, 38.95], [1.4, 10.74, 37.28], [2.17, 9.01, 33.95], [1.35, 10.71, 32.31], [2.16, 9.05, 30.63], [0.9, 4.15, 53.84], [1.71, 2.47, 52.18], [0.9, 4.15, 50.52], [1.66, 2.44, 47.18], [0.85, 4.12, 45.51], [1.66, 2.44, 43.85], [0.86, 4.12, 40.61], [1.67, 2.44, 38.95], [0.86, 4.12, 37.28], [1.61, 2.42, 33.94], [0.81, 4.08, 32.26], [1.63, 2.39, 30.62], [3.62, 2.5, 53.84], [4.43, 0.82, 52.18], [3.62, 2.5, 50.52], [4.38, 0.79, 47.18], [3.57, 2.47, 45.51], [4.38, 0.79, 43.85], [3.58, 2.47, 40.61], [4.39, 0.79, 38.95], [3.58, 2.47, 37.28], [4.34, 0.76, 33.96], [3.52, 2.43, 32.29], [4.34, 0.74, 30.65]], "relaxed_positions_A": [[0.95, 11.56, 6.77], [0.95, 2.88, 6.73], [4.94, 3.95, 6.64], [2.68, 1.81, 6.65], [3.81, 11.57, 8.38], [3.81, 2.89, 8.17], [1.94, 3.97, 8.31], [-0.04, 1.8, 8.31], [0.96, 11.57, 9.88], [0.95, 2.89, 9.92], [4.76, 3.95, 9.89], [2.86, 1.83, 9.89], [5.71, 0.0, 11.53], [3.81, 2.89, 11.53], [1.9, 3.95, 11.53], [0.0, 1.83, 11.53], [2.86, 0.0, 13.18], [0.95, 2.89, 13.18], [4.76, 3.95, 13.18], [2.86, 1.83, 13.18], [5.71, 0.0, 14.83], [3.81, 2.89, 14.83], [1.9, 3.95, 14.83], [0.0, 1.83, 14.83], [2.86, 0.0, 16.48], [0.95, 2.89, 16.48], [4.76, 3.95, 16.48], [2.86, 1.83, 16.48], [5.71, 0.0, 18.13], [3.81, 2.89, 18.13], [1.9, 3.95, 18.13], [0.0, 1.83, 18.13], [2.86, 0.0, 19.78], [0.95, 2.89, 19.78], [4.76, 3.95, 19.78], [2.86, 1.83, 19.78], [5.71, 0.0, 21.43], [3.81, 2.89, 21.43], [1.9, 3.95, 21.43], [0.0, 1.83, 21.43], [2.86, 0.0, 23.08], [0.95, 2.89, 23.08], [4.76, 3.95, 23.08], [2.86, 1.83, 23.08], [3.81, 11.57, 24.75], [3.82, 2.89, 24.7], [1.91, 3.95, 24.73], [0.01, 1.83, 24.73], [0.95, 11.57, 26.29], [0.97, 2.88, 26.43], [4.81, 3.97, 26.32], [2.85, 1.8, 26.34], [3.8, 11.57, 27.85], [3.84, 2.91, 27.9], [2.08, 3.97, 27.93], [-0.14, 1.82, 27.95], [4.76, 5.77, 6.77], [2.86, 8.67, 6.73], [1.13, 9.74, 6.64], [-1.13, 7.6, 6.65], [1.9, 5.78, 8.38], [0.0, 8.67, 8.17], [3.85, 9.76, 8.31], [1.87, 7.59, 8.31], [-0.95, 5.78, 9.88], [2.86, 8.68, 9.92], [0.95, 9.74, 9.89], [-0.95, 7.61, 9.89], [1.9, 5.79, 11.53], [0.0, 8.68, 11.53], [3.81, 9.74, 11.53], [1.9, 7.62, 11.53], [4.76, 5.79, 13.18], [2.86, 8.68, 13.18], [0.95, 9.74, 13.18], [-0.95, 7.62, 13.18], [1.9, 5.79, 14.83], [0.0, 8.68, 14.83], [3.81, 9.74, 14.83], [1.9, 7.62, 14.83], [4.76, 5.79, 16.48], [2.86, 8.68, 16.48], [0.95, 9.74, 16.48], [-0.95, 7.62, 16.48], [1.9, 5.79, 18.13], [0.0, 8.68, 18.13], [3.81, 9.74, 18.13], [1.9, 7.62, 18.13], [4.76, 5.79, 19.78], [2.86, 8.68, 19.78], [0.95, 9.74, 19.78], [-0.95, 7.62, 19.78], [1.9, 5.79, 21.43], [0.0, 8.68, 21.43], [3.81, 9.74, 21.43], [1.9, 7.62, 21.43], [4.76, 5.79, 23.08], [2.86, 8.68, 23.08], [0.95, 9.74, 23.08], [-0.95, 7.62, 23.08], [1.9, 5.78, 24.76], [-0.01, 8.68, 24.7], [3.8, 9.74, 24.73], [1.9, 7.62, 24.73], [4.76, 5.78, 26.26], [2.84, 8.68, 26.42], [0.95, 9.76, 26.34], [-1.0, 7.59, 26.32], [1.9, 5.78, 27.8], [-0.03, 8.65, 27.9], [3.94, 9.75, 27.93], [1.72, 7.59, 27.91], [3.84, 5.83, 53.75], [4.66, 4.15, 52.09], [3.84, 5.83, 50.43], [4.61, 4.12, 47.09], [3.79, 5.8, 45.42], [4.61, 4.12, 43.76], [3.8, 5.8, 40.52], [4.61, 4.12, 38.85], [3.8, 5.8, 37.19], [4.62, 4.08, 33.92], [3.79, 5.75, 32.26], [4.61, 4.05, 30.61], [4.11, 9.14, 53.75], [-0.79, 7.46, 52.09], [4.11, 9.14, 50.43], [-0.84, 7.43, 47.09], [4.06, 9.11, 45.42], [-0.84, 7.43, 43.76], [4.07, 9.11, 40.52], [-0.83, 7.43, 38.85], [4.07, 9.11, 37.19], [-0.83, 7.36, 33.92], [4.07, 9.07, 32.28], [-0.82, 7.4, 30.61], [1.12, 7.48, 53.75], [1.94, 5.8, 52.09], [1.12, 7.49, 50.43], [1.88, 5.77, 47.09], [1.07, 7.46, 45.42], [1.88, 5.77, 43.76], [1.08, 7.46, 40.52], [1.89, 5.78, 38.85], [1.08, 7.46, 37.19], [1.9, 5.72, 33.94], [1.09, 7.41, 32.28], [1.89, 5.72, 30.61], [0.58, 0.87, 53.75], [-0.51, 10.76, 52.09], [0.58, 0.87, 50.43], [-0.56, 10.73, 47.09], [0.52, 0.84, 45.42], [-0.56, 10.73, 43.76], [0.53, 0.84, 40.52], [-0.56, 10.74, 38.85], [0.53, 0.85, 37.19], [-0.56, 10.68, 33.96], [0.53, 0.79, 32.29], [-0.53, 10.69, 30.64], [1.39, 10.79, 53.75], [2.21, 9.11, 52.09], [1.39, 10.79, 50.43], [2.16, 9.08, 47.09], [1.34, 10.76, 45.42], [2.16, 9.08, 43.76], [1.35, 10.76, 40.52], [2.17, 9.08, 38.85], [1.35, 10.76, 37.19], [2.17, 9.01, 33.96], [1.36, 10.71, 32.32], [2.17, 9.05, 30.62], [0.85, 4.18, 53.75], [1.66, 2.5, 52.09], [0.85, 4.18, 50.43], [1.61, 2.47, 47.09], [0.8, 4.15, 45.42], [1.61, 2.47, 43.76], [0.81, 4.15, 40.52], [1.62, 2.47, 38.85], [0.81, 4.15, 37.19], [1.62, 2.42, 33.95], [0.82, 4.09, 32.26], [1.62, 2.39, 30.62], [3.57, 2.52, 53.75], [4.38, 0.84, 52.09], [3.57, 2.53, 50.43], [4.33, 0.81, 47.09], [3.52, 2.5, 45.42], [4.33, 0.81, 43.76], [3.53, 2.5, 40.52], [4.34, 0.82, 38.85], [3.53, 2.5, 37.19], [4.35, 0.77, 33.97], [3.52, 2.43, 32.29], [4.34, 0.74, 30.64]], "largest_force_eV_per_A": 0.017}, "run_times": ["structure search with the learned potential PET-MAD and D3 (196 atoms): 299 s on 16 vCPUs (AMD EPYC).", "r²SCAN+rVV10 potentials and edges of a bulk crystal in our DFT code, 2 runs (4 to 6 atoms): 5 to 6 s each on 16 vCPUs (AMD EPYC).", "HSE06 band edges of a bulk crystal in our DFT code, 2 runs (4 to 6 atoms): 9 to 15 s each on 16 vCPUs (AMD EPYC).", "r²SCAN+rVV10 relaxation of a slab in our DFT code, 3 runs (84 to 196 atoms): 107 to 1,095 s each on 16 vCPUs (AMD EPYC).", "r²SCAN+rVV10 single point of a slab in our DFT code, 3 runs (84 to 196 atoms): 55 to 604 s each on 16 vCPUs (AMD EPYC, Intel Xeon)."]}